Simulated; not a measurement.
{"formula": "Cm6IrCl11", "space_group": "C2/m", "property": "Bader charges", "method": {"name": "r²SCAN+rVV10, with Bader's analysis of the density", "program": "our DFT code", "known_error": "In our tests on over 100 crystals, our DFT code's and VASP's mean charges of an element differed by 0.01 e in the median, and by about 0.3 e at most, in perchlorates, where our DFT code's match a calculation with all the electrons."}, "notes": ["Sites are numbered by element in the order of the structure's list, and are given only where an element's atoms differ by 0.05 e or more.", "A Bader charge is not an oxidation state: in a salt it's usually smaller, and in an alloy it also counts how the atoms share the space.", "Our own script averages the atoms' charges, and gives any maximum of the density on a bond between two like atoms of a non-metal or metalloid to those atoms.", "The values leave out spin–orbit coupling.", "The remaining notes are on the crystal's structure and ground state.", "Nearly all the compounds of Cm from which the hull is built are copies of like elements' compounds, so a missing competing phase is likelier than usual.", "r²SCAN+rVV10 can choose the wrong magnetic order, or give one to a crystal that really has none."], "caution": "The crystal's structure or ground state is in some doubt; see the notes after the results.", "structure": {"cell": {"a": 10.248, "b": 12.466, "c": 7.204, "beta": 94.73}, "sites": [["Cm", "4i", 0.1949, 0, 0.2424], ["Cm", "8j", 0.1377, 0.1541, 0.7736], ["Ir", "2a", 0, 0, 0], ["Cl", "2c", 0, 0, 0.5], ["Cl", "4i", 0.3109, 0, 0.6305], ["Cl", "8j", 0.1225, 0.2196, 0.3625], ["Cl", "8j", 0.1499, 0.3576, 0.9402]], "relaxed_in": "r²SCAN+rVV10", "starting_structure": "a guess, made by putting other elements into another crystal's structure, with its cell estimated from like compounds, by learned potentials and a fit to DFT's volumes"}, "values": {"mean_charges_e": {"Cm": 1.74, "Ir": -2.3, "Cl": -0.74}, "charges_of_unlike_sites_e": {"Cm1": 1.62, "Cm2": 1.8, "Cl1": -0.78, "Cl2": -0.73, "Cl3": -0.76, "Cl4": -0.72}, "mean_basin_volumes_Å3": {"Cm": 20.3, "Ir": 32.3, "Cl": 27.2}}, "ground_state": {"method": "r²SCAN+rVV10", "program": "our DFT code", "energy_above_hull_meV_per_atom": 18, "magnetic_order": "antiferromagnetic"}, "notes_on_the_results": {"notes": ["The remaining notes are on the crystal's structure and ground state.", "In rougher runs, whose k-points may differ, another magnetic order lies only 0.8 meV per Cm above the one that is given, and has a gap in r²SCAN+rVV10 that is about 0.3 eV narrower.", "The ground state's band edges weren't searched for again with spin–orbit coupling, so its gap with that may be too wide.", "At its size, the gap in r²SCAN+rVV10 is typically 20 to 40% too narrow, by our tests, and can be under half the real one."]}, "run_times": {"this_property": ["Our DFT code, r²SCAN+rVV10 single point with Bader charges (36 atoms, 48 k-points, spin-polarised): 2.8 min on 16 vCPUs (Intel Xeon)."]}}